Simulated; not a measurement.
{"formula": "Au2B2Se3S", "space_group": "C2", "property": "lattice thermal conductivity", "of": {"temperature_K": 300}, "method": {"name": "harmonic phonons by finite displacements in r²SCAN", "program": "Our DFT code for the forces and phonopy 4.13 for the interpolation, with our own scripts for the force constants and sums", "known_error": "In our tests of r²SCAN, 11 of 136 crystals with a measured structure had an imaginary mode, and in 7 crystals whose lowest mode was at 20i to 73i cm⁻¹, VASP's lay within 9 cm⁻¹ of it."}, "notes": ["The values leave out spin–orbit coupling.", "The remaining notes are on the crystal's structure and ground state.", "The gap in r²SCAN is typically 20 to 30% too narrow, by our tests."], "caution": "Some of these results are doubtful; see the notes after them.", "values": {"conductivity_W_per_m_K": null}, "structure": {"cell": {"a": 10.797, "b": 5.687, "c": 5.507, "beta": 120.98}, "sites": [["Au", "4c", 0.1133, 0, 0.7947], ["B", "4c", 0.1219, 0.5025, 0.3771], ["Se", "2a", 0, 0.69, 0], ["Se", "4c", 0.2313, 0.2325, 0.3024], ["S", "2b", 0, 0.3539, 0.5]], "relaxed_in": "r²SCAN", "starting_structure": "a guess, made by putting other elements into a structure that a learned potential had relaxed, and scaling its cell"}, "ground_state": {"method": "r²SCAN", "program": "our DFT code", "energy_above_hull_meV_per_atom": 235, "magnetic_order": "none"}, "notes_on_the_results": {"notes": ["No conductivity was calculated, since the Boltzmann equation needs every phonon to be real.", "There are imaginary modes at 3 of the 6 wavevectors that were calculated. The lowest calculated mode is 24i cm⁻¹ at Γ. It has 68% of its kinetic energy on Au and 28% on Se. Au moves furthest. So the crystal would probably distort at 0 K, unless zero-point motion prevents it. Heat can make such a structure stable, which harmonic phonons can't show.", "The remaining notes are on the crystal's structure and ground state.", "The crystal's relaxation moved far from the starting structure."]}, "run_times": {"this_property": ["Our DFT code, r²SCAN single point, 27 runs (8 atoms, 192 k-points): 16 to 21 s each on 4 vCPUs (AMD EPYC), summing to 8.2 min.", "Our DFT code, r²SCAN single point, 87 runs (16 atoms, 96 k-points): 8 to 25 s each on 16 vCPUs, summing to 19 min.", "Our DFT code, r²SCAN DFPT permittivity and Born charges with their ground state (8 atoms, 144 k-points, further k-points of its own for the field's response): 44 s on 16 vCPUs (AMD EPYC).", "phonopy, phonon spectrum and thermal properties from given force constants (8 atoms): 4 s on 4 vCPUs (AMD EPYC).", "phonopy, phonon density of states from given force constants (8 atoms): 2 s on 4 vCPUs (AMD EPYC).", "Together these used 5.8 vCPU-hours."]}}